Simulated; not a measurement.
{"material": "amorphous Si₇₃Sc₂₀Ta₇ oxide", "family": "silicate, aluminate and oxynitride glasses", "design": {"Al": 0, "Mg": 0, "Sr": 0, "La": 0, "Y": 0, "Sc": 20, "Ta": 7, "Ti": 0, "nitrogen": 0}, "nominal_atomic_percent": {"Si": 24.87, "Sc": 6.81, "Ta": 2.38, "O": 65.93}, "method": "One small cell of this glass, which a learned potential quenched from the melt. r²SCAN in the DFT code relaxed the atoms without spin, in a cell whose volume the potential had set, and HSE06 was run on the result. A gap lies between a cell's highest filled and lowest empty levels at Γ, so tail and defect states count. The formation energy is from the elements' crystals and O₂ and N₂ molecules, with no correction. The quench is many orders of magnitude faster than any real melt's, and the glass has no hydrogen or pores, so a deposited film may be denser or lighter. This composition may crystallise or unmix when it is really melted.", "check_against_measurements": "None of these values has been checked against measurements.", "atoms_in_the_cell": {"O": 54, "Sc": 6, "Si": 20, "Ta": 2}, "shows_crystalline_order": false, "formation_energy_ev_per_atom": -3.05, "r2scan_gap_ev": 4.406, "hse06_gap_ev": 5.626, "relaxation": {"converged": true, "steps": 11, "energy_change_ev": -0.179, "largest_force_left_ev_per_angstrom": 0.035}, "structure_from_the_learned_potential": {"cubic_cell_side_angstrom": 10.702, "positions_angstrom": {"O": [[2.856, 7.655, 1.792], [0.763, 0.225, 2.427], [2.615, 2.832, 2.01], [0.47, 1.457, 6.605], [7.347, 5.204, 4.21], [6.714, 0.739, 9.228], [0.765, 4.465, 5.696], [0.221, 10.529, 8.651], [4.939, 1.09, 4.1], [10.45, 7.535, 3.542], [1.503, 1.654, 4.507], [0.911, 9.633, 4.723], [6.592, 5.747, 9.703], [2.085, 2.832, 7.667], [9.359, 8.73, 5.701], [8.282, 2.807, 4.187], [1.803, 4.351, 10.702], [9.045, 5.772, 2.168], [4.299, 5.513, 0.435], [5.929, 3.347, 5.355], [10.244, 2.517, 8.739], [7.588, 9.431, 7.719], [7.32, 0.579, 3.153], [9.375, 1.78, 1.968], [3.691, 4.885, 3.553], [3.258, 3.061, 5.479], [0.818, 1.861, 0.356], [0.803, 5.603, 7.933], [9.908, 10.445, 0.333], [0.38, 6.914, 1.045], [3.283, 2.343, 10.064], [5.504, 9.407, 3.216], [8.253, 4.132, 6.53], [5.061, 7.011, 4.213], [0.843, 5.102, 2.932], [9.698, 0.645, 4.29], [1.421, 9.16, 10.676], [5.868, 5.402, 6.977], [0.798, 7.244, 5.905], [8.757, 0.931, 7.418], [8.075, 7.025, 7.185], [2.221, 6.781, 10.042], [6.75, 8.607, 5.465], [3.207, 0.773, 6.367], [2.987, 5.895, 6.275], [4.727, 2.478, 7.877], [10.064, 8.149, 9.465], [9.132, 5.057, 8.833], [6.293, 0.727, 6.586], [3.576, 4.682, 8.822], [5.31, 0.703, 1.427], [6.029, 3.441, 0.173], [7.374, 7.575, 3.123], [6.385, 5.63, 1.739]], "Sc": [[4.186, 6.377, 2.496], [10.322, 3.918, 7.417], [10.561, 6.291, 9.571], [2.073, 3.709, 3.725], [5.45, 1.625, 10.428], [4.535, 5.145, 5.424]], "Si": [[0.031, 8.283, 4.966], [10.699, 9.549, 9.916], [2.108, 2.793, 0.522], [3.404, 3.077, 8.532], [1.777, 7.75, 0.64], [10.576, 6.28, 2.517], [10.563, 0.911, 1.257], [10.278, 1.134, 7.94], [7.596, 6.011, 2.818], [5.733, 0.293, 2.91], [7.472, 3.837, 5.104], [1.405, 5.818, 6.4], [2.036, 1.934, 6.18], [5.916, 5.013, 0.264], [6.163, 8.196, 4.039], [7.314, 0.323, 7.811], [7.985, 8.49, 6.492], [2.974, 5.344, 10.147], [8.633, 1.45, 3.391], [0.578, 0.366, 4.037]], "Ta": [[4.842, 1.708, 5.892], [7.423, 5.48, 7.943]]}}, "structure_relaxed_by_dft": {"cubic_cell_side_angstrom": 10.702, "positions_angstrom": {"O": [[2.836, 7.633, 1.812], [0.774, 0.254, 2.465], [2.664, 2.79, 2.001], [0.629, 1.204, 6.607], [7.429, 5.19, 4.141], [6.789, 0.807, 9.204], [0.652, 4.468, 5.782], [0.19, 10.521, 8.735], [5.032, 1.089, 4.089], [10.471, 7.477, 3.518], [1.556, 1.634, 4.51], [0.914, 9.588, 4.699], [6.506, 5.779, 9.681], [2.163, 2.747, 7.643], [9.319, 8.706, 5.617], [8.264, 2.759, 4.292], [1.818, 4.317, 0.014], [9.028, 5.785, 2.08], [4.269, 5.485, 0.458], [5.876, 3.453, 5.306], [10.381, 2.551, 8.652], [7.65, 9.515, 7.684], [7.382, 0.528, 3.145], [9.404, 1.812, 2.032], [3.576, 4.959, 3.565], [3.276, 3.068, 5.458], [0.822, 1.842, 0.368], [0.734, 5.634, 7.99], [9.884, 10.45, 0.408], [0.396, 6.847, 1.026], [3.32, 2.319, 10.068], [5.518, 9.394, 3.185], [8.123, 4.215, 6.557], [5.082, 6.982, 4.177], [0.739, 4.984, 2.926], [9.728, 0.649, 4.344], [1.385, 9.127, 0.012], [5.79, 5.543, 6.93], [0.739, 7.223, 5.921], [8.847, 1.015, 7.403], [8.057, 7.088, 7.218], [2.246, 6.77, 10.038], [6.704, 8.619, 5.471], [3.327, 0.763, 6.322], [2.906, 5.873, 6.337], [4.806, 2.491, 7.883], [9.969, 8.159, 9.533], [9.043, 5.105, 8.858], [6.399, 0.835, 6.55], [3.582, 4.647, 8.83], [5.382, 0.69, 1.404], [6.033, 3.45, 0.16], [7.395, 7.584, 3.13], [6.363, 5.653, 1.718]], "Sc": [[4.185, 6.374, 2.481], [10.153, 4.019, 7.447], [10.46, 6.3, 9.596], [2.055, 3.66, 3.679], [5.498, 1.623, 10.403], [4.415, 5.164, 5.431]], "Si": [[0.02, 8.249, 4.934], [10.654, 9.542, 9.99], [2.137, 2.761, 0.518], [3.454, 3.041, 8.524], [1.783, 7.706, 0.644], [10.566, 6.221, 2.493], [10.565, 0.922, 1.301], [10.387, 1.125, 7.922], [7.599, 6.03, 2.77], [5.792, 0.28, 2.891], [7.432, 3.869, 5.087], [1.327, 5.804, 6.448], [2.101, 1.877, 6.175], [5.884, 5.012, 0.253], [6.164, 8.184, 4.03], [7.399, 0.414, 7.785], [7.968, 8.533, 6.466], [2.964, 5.32, 10.14], [8.658, 1.441, 3.442], [0.599, 0.353, 4.08]], "Ta": [[4.893, 1.739, 5.865], [7.306, 5.564, 7.917]]}}, "run_times": ["a learned potential's quench at 7 K/ps in LAMMPS, 4 melts to a run, 4 runs (399 to 402 atoms): 4,082 to 4,164 s each on 4 vCPUs (Intel Xeon).", "a learned potential's quench of 6 small cells in LAMMPS (82 atoms): 218 s on 4 vCPUs (AMD EPYC).", "r²SCAN relaxation, 6 runs (77 to 82 atoms): 35 to 86 s each on 16 vCPUs (AMD EPYC, Intel Xeon).", "r²SCAN single point, 6 runs (77 to 82 atoms): 6 to 12 s each on 16 vCPUs (AMD EPYC, Intel Xeon).", "HSE06 single point, 6 runs (77 to 82 atoms): 13 to 29 s each on 16 vCPUs (AMD EPYC, Intel Xeon)."]}